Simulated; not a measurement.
{"series": "Reactions of Ni(iPr-dad)2 in the gas: abstraction at C–H", "what_changes": "the other molecule", "about": "These values are gathered from the members' own records, and the series may have further members that aren't given here. A pair of members is compared in the methods that have both. The methods disagree on it if two put it in opposite orders, each by more than any stated margin, and it's otherwise too close to tell if one is within that margin. Signs are counted likewise. A percentage is null where the mean size is within the margin. Agreement between methods doesn't show that they're right.", "quantities": [{"quantity": "the reaction's enthalpy at 298 K, in kJ/mol", "methods_and_checks": ["Single points in def2-TZVPD in PySCF, on ωB97X-D3(BJ) structures (or in a few cases ωB97X-V's) that the learned potential OrbMol-v2 proposed, with harmonic thermal terms. Each is one reaction of free molecules in the gas, which was listed by rule, and the pair may react faster in another way. Against measurements on small molecules, ωB97M-V missed three of our five marks. Its reaction enthalpies are off by 7 kJ/mol on average (8%) in 27 cases with no transition metal, which passed, and by 20 (24%) in 14 with one, which missed. Its 16 rates of abstraction are off threefold on average, which passed. Its 12 other rates are off twentyfold, and their changes between like cases by 106%, which missed. The worst are its only two of transition metals: Ti(NMe2)4 with NH3 is ten million times too slow, for no known reason, and Fe(CO)4 with H2, which changes spin, 20,000 times too fast. Its 20 activation energies are off by 7 kJ/mol (42%), which missed. In that order CCSD(T), which lacks that Ti case, is off by 6%, 16%, elevenfold, eightfold and 21%. Four more cases have no calculated rate. Nearly all the rates are of silanes and germanes, and none is of Mo, W, Ru, Rh or Ir, nor of an exchange between centres, a silylation, an addition to an oxo or a transfer of O."], "members": [{"member": "Ni(iPr-dad)2 + CH3 → Ni(CH3CH(CH2)NCHCHNCH(CH3)CH3)(iPr-dad) + CH4 (iPr-dad is 1,4-diisopropyl-1,4-diazabutadiene, C8H16N2)", "note": "Its own record has doubts.", "ωB97M-V": -17.0, "PW6B95-D3(BJ)": -16.4, "PBE0-D3(BJ)": 2.3, "r²SCAN-D4": -5.8}, {"member": "Ni(iPr-dad)2 + H → Ni(CH3CH(CH2)NCHCHNCH(CH3)CH3)(iPr-dad) + H2 (iPr-dad is 1,4-diisopropyl-1,4-diazabutadiene, C8H16N2)", "note": "Its own record has doubts.", "ωB97M-V": -13.0, "PW6B95-D3(BJ)": -9.0, "PBE0-D3(BJ)": 11.3, "r²SCAN-D4": -21.1}, {"member": "Ni(iPr-dad)2 + OH → Ni(CH3CH(CH2)NCHCHNCH(CH3)CH3)(iPr-dad) + H2O (iPr-dad is 1,4-diisopropyl-1,4-diazabutadiene, C8H16N2)", "note": "Its own record has doubts.", "ωB97M-V": -67.9, "PW6B95-D3(BJ)": -63.6, "PBE0-D3(BJ)": -49.5, "r²SCAN-D4": -64.2}], "agreement": {"margin": 4.0, "all methods": {"on_each_member's_sign": {"agree": 1, "disagree": 1, "too_close_to_tell": 1}, "on_each_pair's_order": {"agree": 2, "disagree": 1}}, "PW6B95-D3(BJ) against ωB97M-V": {"on_each_member's_sign": {"agree": 3, "disagree": 0}, "on_each_pair's_order": {"agree": 2, "disagree": 0, "too_close_to_tell": 1}, "mean_difference": 2.97, "mean_absolute_difference_as_percent_of_the_mean_size": 9.1, "mean_absolute_difference_in_changes_between_members_as_percent_of_their_mean_size": 6.7}, "PBE0-D3(BJ) against ωB97M-V": {"on_each_member's_sign": {"agree": 1, "disagree": 1, "too_close_to_tell": 1}, "on_each_pair's_order": {"agree": 2, "disagree": 0, "too_close_to_tell": 1}, "mean_difference": 20.7, "mean_absolute_difference_as_percent_of_the_mean_size": 63.3, "mean_absolute_difference_in_changes_between_members_as_percent_of_their_mean_size": 10.7}, "r²SCAN-D4 against ωB97M-V": {"on_each_member's_sign": {"agree": 3, "disagree": 0}, "on_each_pair's_order": {"agree": 2, "disagree": 0, "too_close_to_tell": 1}, "mean_difference": 2.27, "mean_absolute_difference_as_percent_of_the_mean_size": 23.5, "mean_absolute_difference_in_changes_between_members_as_percent_of_their_mean_size": 35.2}}}, {"quantity": "the enthalpy of the fastest path's highest saddle over the free reactants at 298 K, in kJ/mol", "methods_and_checks": ["Single points in def2-TZVPD in PySCF, on ωB97X-D3(BJ) structures (or in a few cases ωB97X-V's) that the learned potential OrbMol-v2 proposed, with harmonic thermal terms. Each is one reaction of free molecules in the gas, which was listed by rule, and the pair may react faster in another way. Against measurements on small molecules, ωB97M-V missed three of our five marks. Its reaction enthalpies are off by 7 kJ/mol on average (8%) in 27 cases with no transition metal, which passed, and by 20 (24%) in 14 with one, which missed. Its 16 rates of abstraction are off threefold on average, which passed. Its 12 other rates are off twentyfold, and their changes between like cases by 106%, which missed. The worst are its only two of transition metals: Ti(NMe2)4 with NH3 is ten million times too slow, for no known reason, and Fe(CO)4 with H2, which changes spin, 20,000 times too fast. Its 20 activation energies are off by 7 kJ/mol (42%), which missed. In that order CCSD(T), which lacks that Ti case, is off by 6%, 16%, elevenfold, eightfold and 21%. Four more cases have no calculated rate. Nearly all the rates are of silanes and germanes, and none is of Mo, W, Ru, Rh or Ir, nor of an exchange between centres, a silylation, an addition to an oxo or a transfer of O."], "members": [{"member": "Ni(iPr-dad)2 + H → Ni(CH3CH(CH2)NCHCHNCH(CH3)CH3)(iPr-dad) + H2 (iPr-dad is 1,4-diisopropyl-1,4-diazabutadiene, C8H16N2)", "note": "Its own record has doubts.", "ωB97M-V": 35.8, "PW6B95-D3(BJ)": 24.5, "PBE0-D3(BJ)": 21.3, "r²SCAN-D4": 3.0}, {"member": "Ni(iPr-dad)2 + OH → Ni(CH3CH(CH2)NCHCHNCH(CH3)CH3)(iPr-dad) + H2O (iPr-dad is 1,4-diisopropyl-1,4-diazabutadiene, C8H16N2)", "note": "Its own record has doubts.", "ωB97M-V": -47.6, "PW6B95-D3(BJ)": -55.8, "PBE0-D3(BJ)": -44.5, "r²SCAN-D4": -46.3}], "agreement": {"margin": 4.0, "all methods": {"on_each_member's_sign": {"agree": 1, "disagree": 0, "too_close_to_tell": 1}, "on_each_pair's_order": {"agree": 1, "disagree": 0}}, "PW6B95-D3(BJ) against ωB97M-V": {"on_each_member's_sign": {"agree": 2, "disagree": 0}, "on_each_pair's_order": {"agree": 1, "disagree": 0}, "mean_difference": -9.75, "mean_absolute_difference_as_percent_of_the_mean_size": 23.4, "mean_absolute_difference_in_changes_between_members_as_percent_of_their_mean_size": 3.7}, "PBE0-D3(BJ) against ωB97M-V": {"on_each_member's_sign": {"agree": 2, "disagree": 0}, "on_each_pair's_order": {"agree": 1, "disagree": 0}, "mean_difference": -5.7, "mean_absolute_difference_as_percent_of_the_mean_size": 21.1, "mean_absolute_difference_in_changes_between_members_as_percent_of_their_mean_size": 21.1}, "r²SCAN-D4 against ωB97M-V": {"on_each_member's_sign": {"agree": 1, "disagree": 0, "too_close_to_tell": 1}, "on_each_pair's_order": {"agree": 1, "disagree": 0}, "mean_difference": -15.7, "mean_absolute_difference_as_percent_of_the_mean_size": 40.9, "mean_absolute_difference_in_changes_between_members_as_percent_of_their_mean_size": 40.9}}}]}